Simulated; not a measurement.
{"formula": "Sc2Mn3Si5", "space_group": "Ibam", "property": "magnetocrystalline anisotropy and orbital moments", "method": {"name": "r²SCAN with spin–orbit coupling, in the projected form, by second variation, summed by tetrahedra, without the spins' canting", "program": "dft", "known_error": "On 20 ferromagnetic metals in our tests, given their measured structures and orders, it had the measured easy direction for 16 and the anisotropy constant within a factor of two for 10, but another order can reverse its sign. r²SCAN has no unique form for spins that can tilt. On 60 random magnets with small cells, in the DFT code but with smearing, older PAW data and coarser k-meshes, the spin–orbit part in its multicollinear form, which we trust less, differed from the projected form's by a median of 21%, and had the other sign for 6."}, "notes": ["The anisotropy is for 0 K, and includes the dipolar energy. We haven't tested the orbital moments against measurements.", "The remaining notes are on the crystal's structure and ground state.", "r²SCAN can give a metal moments that are too large, or that the real one lacks, and can choose the wrong order."], "structure": {"cell": {"a": 9.185, "b": 11.914, "c": 5.211}, "sites": [["Sc", "8j", 0.234, 0.3568, 0], ["Mn", "4a", 0, 0, 0.25], ["Mn", "8j", 0.0794, 0.6483, 0], ["Si", "4b", 0.5, 0, 0.25], ["Si", "8g", 0, 0.2043, 0.25], ["Si", "8j", 0.1854, 0.0917, 0]], "relaxed_in": "r²SCAN", "starting_structure": "a guess, made by putting other elements into another crystal's structure, and relaxing or resizing it with learned potentials"}, "values": {"anisotropy_constant_MJ_per_m3": 0.16, "anisotropy_energy_meV_per_magnetic_atom": 0.048, "easy_axis": "a", "hard_axis": "c", "direction_is_clear_of_the_k_point_error": true, "spin_magnetisation_T": 0.05, "orbital_moments_μB": {"spins along a": {"Sc": 0.0, "Mn1": 0.019, "Mn2": 0.012}, "spins along b": {"Sc": -0.002, "Mn1": 0.022, "Mn2": 0.023}}}, "ground_state": {"method": "r²SCAN", "program": "dft", "energy_above_hull_meV_per_atom": 38, "magnetic_order": "ferrimagnetic"}, "notes_on_the_results": {"notes": ["In the calculated order, spins are parallel out to 4.39 Å, and opposed in all of the Mn1–Mn2 pairs at 4.45 Å and in none of the Mn2–Mn2 pairs at 4.74 Å. An element's sites are numbered as they come in the structure. The real crystal's pattern can be another.", "Spin–orbit coupling is added to the collinear state by second variation. In r²SCAN the spin moments within atomic spheres are Sc −0.07, Mn1 −2.01, Mn2 1.47, Si1 −0.04 μB.", "The easiest direction is a. Spins along b cost 0.048 meV per magnetic atom more, and along c, the hardest, 0.061. The barrier between the first two is K = 0.161 MJ/m³, to within about 0.004 from the k-points and how they are summed.", "In meV per magnetic atom, the energy along b less that along a is made of +0.051 from spin–orbit coupling in second variation with smearing, −0.002 from removing the smearing and −0.001 from the dipolar fields between the atoms (without a sample's shape). Half the change in each element's spin–orbit energy is Sc +0.002, Mn +0.047, Si +0.001. That splits what two elements cause together equally between them, and would add up to the first part if second order were exact.", "Orbital moments are means over a site's atoms, projected on orthogonalised (Löwdin) atomic orbitals, in second variation, and positive where parallel to the atom's spin.", "The anisotropy field 2|K|/M would be 7.5 T and the hardness 8.40, but no field, magnetic hardness or energy product is given as a value where μ₀M is under 0.2 T.", "The dipolar part is summed over the spin density of the run without spin–orbit coupling. It leaves out each atom's field on itself, taking an atom to be all the points that lie nearest to it.", "In its projected form, r²SCAN sees the spin density only along the direction that is being tested, so a tilt of the spins away from that direction has no exchange field. Symmetry lets the spins cant when they lie along some of these directions. The projected form leaves out the energy of that canting, which can exceed the whole anisotropy, and reverse its sign.", "The finest k-mesh has 1,152 points. The directions' energies are summed on it by tetrahedra, which have no smearing but converge more slowly with the k-mesh. The density, the spin and orbital moments and the elements' shares have a Gaussian smearing of 0.1 eV. The PAW data and the cutoff, of 528 eV, are the defaults of the DFT code."]}, "run_times": {"this_property": ["r²SCAN single point (20 atoms, 144 k-points, spin-polarised): 58 s on 4 vCPUs (Intel Xeon).", "NumPy and SciPy, dipolar sum over the spin density: 21 s on 4 vCPUs (Intel Xeon).", "r²SCAN single point with force-theorem magnetic anisotropy, continued from the converged state (20 atoms, 144 k-points, 1,152-point k-mesh for the non-self-consistent bands, spin-polarised): 8.8 min on 4 vCPUs (Intel Xeon).", "Together these used 41 vCPU-minutes."]}}